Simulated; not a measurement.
{"material": "Fm-3m BaTe(100) on I4/mmm Ca₄As₂O(001)", "family": "junctions of semiconductors and insulators", "design": {"substrate": "Ca4As2O", "film": "BaTe", "fit": 1}, "method": "One abrupt interface between two stoichiometric slabs in vacuum, at 0 K, with the film strained to the substrate. Indices are on the axes of each space group's standard setting. Each crystal was relaxed beforehand in r²SCAN+rVV10 in VASP. The learned potential PET-MAD ranked its faces and endings, and with D3 chose the arrangement, and but for magnetic metals and some other magnets set the film's thinning and inner displacements and each slab's far face, which DFT holds as they are. r²SCAN+rVV10 in our DFT code (PAW, 480 eV, dipole correction) relaxed up to 6 Å on each side of the interface, and the same atoms of each slab alone, for up to three pairs of endings. The values are those of the pair with the highest work of separation less the cost of its two cuts, which is the potential's less what the bare slabs gain in DFT. Band edges are those of the unstrained bulk crystals in HSE06, plus any spin–orbit shift from r²SCAN in VASP, lined up by the atoms' potentials in each slab's middle, and followed to the interface along any field there.", "check_against_measurements": {"summary": "The valence offsets were compared with published measurements on 103 pairs, whatever face was measured, and the conduction offsets on 40, many of them derived from measured gaps. They were 0.91 and 0.93 eV off (root mean square). Half of the valence offsets were within 0.38 eV, but 19 missed by over 1 eV, and the worst by 3.9 eV. Sorted afterwards, those with a face that is said to be made neutral by a partly filled plane, or with a warning of a field, did no better than predicting no change, and those with a gap of over 6 eV were about 1.2 eV off. The work and the dipole are unchecked. About a fifth of the library was added after this comparison: most of its magnets, ordered alloys and semimetals, every crystal of over 24 atoms, and those with Pr, Nd or a noble gas.", "properties": {"valence offset": {"bar": "missed, with a mean error in a change of 0.92 eV, against a bar of 0.35 and 1.76 for predicting no change", "least_change_taken_as_resolved": "0.95 eV"}, "conduction offset": {"bar": "missed, with a mean error in a change of 0.70 eV, against a bar of 0.35 and 1.42 for predicting no change", "least_change_taken_as_resolved": "0.95 eV"}}}, "known_limit": "Our DFT code often warns that a k-mesh, which is shifted off Γ, lacks the crystal's symmetry. For 107 bulk crystals with that warning, the HSE06 gaps were within 0.1 eV of VASP's. Its effect on the slabs is untested.", "warnings": ["Nothing tests how far the two crystals would react in time, or whether this interface could be grown. Other faces, endings or oxygen contents can give very different values."], "substrate": {"formula": "Ca4As2O", "space_group": "I4/mmm", "lattice_lengths_A": [4.53, 4.53, 15.358], "face": "(001)", "cells_in_the_ending": 1, "outer_planes_before_relaxing": "Ca, As at 0.5 Å, Ca₂O at 2.6 Å", "on_the_relaxed_bare_face": "each element's outermost atom lies at a depth of 0.0 Å for Ca, 0.4 Å for As and 2.5 Å for O", "hse06_gap_eV": 1.86, "r2scan_rvv10_gap_without_spin_orbit_coupling_eV": 1.55, "spin_orbit_coupling_included": true, "bare_ionisation_energy_eV": 3.91, "bare_electron_affinity_eV": 2.05}, "film": {"formula": "BaTe", "space_group": "Fm-3m", "lattice_lengths_A": [7.02, 7.02, 7.02], "face": "(100)", "cells_in_the_ending": 1, "outer_planes_before_relaxing": "BaTe, BaTe at 3.5 Å", "on_the_relaxed_bare_face": "each element's outermost atom lies at a depth of 0.0 Å for Te and 0.1 Å for Ba", "note": "The lattice lengths are the unstrained crystal's, and the bare levels the strained film's.", "hse06_gap_eV": 2.04, "r2scan_rvv10_gap_without_spin_orbit_coupling_eV": 1.92, "spin_orbit_coupling_included": true, "bare_ionisation_energy_eV": 4.64, "bare_electron_affinity_eV": 2.59}, "fit": "4 cells of BaTe(100) on 5 of Ca₄As₂O(001), with [01-1] along [2-10], in 102.6 Å² and 153 atoms; the film is strained by +2.0% and +2.0% in the plane and −0.3% along its normal", "values": {"valence_offset_eV": -0.79, "conduction_offset_eV": -0.61, "work_of_separation_J_per_m2": 0.45, "shortest_distance_across_A": 3.29, "interface_dipole_eV": -0.06, "alignment": "staggered (type II), with the lower conduction edge in BaTe and the higher valence edge in Ca₄As₂O"}, "standard_errors": {}, "definitions": {"valence_offset_eV": "The film's valence edge less the substrate's.", "conduction_offset_eV": "The film's conduction edge less the substrate's.", "work_of_separation_J_per_m2": "The energy to part the interface into two relaxed slabs, with the film still strained.", "shortest_distance_across_A": "The shortest distance between an atom of the substrate and one of the film.", "interface_dipole_eV": "How far joining raises the film's levels against the substrate's, from where a common vacuum level puts them."}, "search": ["the learned potential PET-MAD, with D3's dispersion, relaxed 32 placings, and has a work of separation of 0.49 J/m² for this one", "Ca₄As₂O ends, before relaxing and in one cell of its face, in Ca, As at 0.5 Å, Ca₂O at 2.6 Å", "BaTe ends, before relaxing and in one cell of its face, in BaTe, BaTe at 3.5 Å"], "other_endings": [], "bonding": "shortest distance across 3.29 Å (Te–Ca, the film's atom first); contacts within 1.17 times their covalent radii and 0.7 Å of both atoms' shortest: Te–Ca 3.9 per nm² at 3.29–3.33 Å, Ba–As 1.0 per nm² at 3.44 Å, Ba–Ca 3.9 per nm² at 3.63–3.98 Å", "structure": {"cell_A": [[4.53, 9.061, 0.0], [-9.061, 4.53, 0.0], [0.0, 0.0, 56.0]], "symbols": "Ca As Ca Ca O As Ca Ca As Ca Ca O As Ca Ca As Ca Ca O As Ca Ca As Ca Ca O As Ca Ca As Ca Ca O As Ca Ca As Ca Ca O As Ca Ca As Ca Ca O As Ca Ca As Ca Ca O As Ca Ca As Ca Ca O As Ca Ca As Ca Ca O As Ca Ca As Ca Ca O As Ca Ca As Ca Ca O As Ca Ca As Ca Ca O As Ca Ca As Ca Ca O As Ca Ca As Ca Ca O As Ca Ba Te Ba Te Ba Te Ba Te Ba Te Ba Te Ba Te Ba Te Ba Te Ba Te Ba Te Ba Te Ba Te Ba Te Ba Te Ba Te Ba Te Ba Te Ba Te Ba Te Ba Te Ba Te Ba Te Ba Te", "substrate_atoms": 105, "positions_from_the_learned_potential_A": [[-4.53, 4.53, 7.48], [-2.27, 6.79, 7.89], [-2.27, 4.53, 10.0], [-4.53, 6.8, 10.0], [-4.53, 4.53, 9.95], [-2.27, 6.8, 12.1], [-4.53, 4.53, 12.63], [-2.27, 6.8, 15.04], [-4.53, 4.53, 15.57], [-4.53, 6.8, 17.68], [-2.27, 4.53, 17.68], [-2.27, 6.8, 17.68], [-0.0, 9.06, 19.78], [-2.27, 6.8, 20.31], [-4.53, 4.53, 22.72], [-2.27, 6.8, 23.25], [-2.27, 4.53, 25.47], [-4.53, 6.75, 25.4], [-4.57, 4.51, 25.41], [-2.15, 6.75, 27.47], [0.02, 9.03, 27.65], [-4.53, 9.06, 7.48], [-2.27, 11.32, 7.89], [-2.27, 9.06, 10.0], [-4.53, 11.33, 10.0], [-4.53, 9.06, 9.95], [-2.27, 11.33, 12.1], [-4.53, 9.06, 12.63], [-2.27, 11.33, 15.04], [-4.53, 9.06, 15.57], [-4.53, 11.33, 17.68], [-2.27, 9.06, 17.68], [-2.27, 11.33, 17.68], [-4.53, 4.53, 19.78], [-2.27, 11.33, 20.31], [-4.53, 9.06, 22.72], [-2.27, 11.33, 23.25], [-2.28, 9.04, 25.27], [-4.52, 11.33, 25.46], [-4.51, 9.02, 25.4], [-2.3, 11.2, 27.47], [-4.76, 4.26, 27.98], [0.0, 0.0, 7.48], [-6.8, 6.79, 7.89], [-6.8, 4.53, 10.0], [-0.0, 2.27, 10.0], [4.53, 9.06, 9.95], [-6.8, 6.8, 12.1], [-9.06, 4.53, 12.63], [-6.8, 6.8, 15.04], [-9.06, 4.53, 15.57], [0.0, 2.27, 17.68], [-6.8, 4.53, 17.68], [-6.8, 6.8, 17.68], [-4.53, 9.06, 19.78], [-6.8, 6.8, 20.31], [-9.06, 4.53, 22.72], [-6.8, 6.8, 23.25], [-6.84, 4.53, 25.39], [-0.0, 2.31, 25.38], [-0.01, 0.04, 25.39], [-6.8, 6.8, 27.57], [-4.26, 8.86, 27.99], [0.0, 4.53, 7.48], [2.26, 6.79, 7.89], [2.26, 4.53, 10.0], [-0.0, 6.8, 10.0], [-0.0, 4.53, 9.95], [2.27, 6.8, 12.1], [0.0, 4.53, 12.63], [2.27, 6.8, 15.04], [0.0, 4.53, 15.57], [0.0, 6.8, 17.68], [-6.8, 9.06, 17.68], [2.27, 6.8, 17.68], [4.53, 9.06, 19.78], [2.27, 6.8, 20.31], [0.0, 4.53, 22.72], [2.27, 6.8, 23.25], [-6.75, 9.06, 25.39], [0.01, 6.78, 25.27], [0.04, 4.54, 25.42], [2.32, 6.91, 27.45], [-0.27, 0.24, 27.98], [0.0, 9.06, 7.48], [-2.27, 2.26, 7.89], [2.26, 9.06, 10.0], [-0.0, 11.33, 10.0], [-0.0, 9.06, 9.95], [-2.27, 2.27, 12.1], [0.0, 9.06, 12.63], [-2.27, 2.27, 15.04], [0.0, 9.06, 15.57], [-4.53, 2.27, 17.68], [2.27, 9.06, 17.68], [-2.27, 2.27, 17.68], [-0.0, 4.53, 19.78], [-2.27, 2.27, 20.31], [0.0, 9.06, 22.72], [-2.27, 2.27, 23.25], [2.28, 9.07, 25.27], [-4.55, 2.28, 25.28], [0.0, 9.05, 25.31], [-2.39, 2.3, 27.45], [0.22, 4.79, 27.97], [-1.16, 1.23, 48.44], [-0.03, 9.16, 48.52], [-0.03, 9.16, 45.06], [-1.17, 1.23, 45.04], [-1.17, 1.23, 41.55], [-0.03, 9.16, 41.55], [-0.03, 9.16, 38.05], [-1.17, 1.23, 38.05], [-1.12, 1.22, 34.56], [-0.03, 9.16, 34.6], [-0.04, 9.2, 31.3], [-1.08, 1.09, 31.08], [1.1, 5.76, 48.44], [-2.3, 4.63, 48.52], [-2.29, 4.63, 45.06], [1.1, 5.76, 45.04], [1.1, 5.76, 41.55], [-2.3, 4.63, 41.55], [-2.3, 4.63, 38.05], [1.1, 5.76, 38.05], [1.09, 5.72, 34.56], [-2.3, 4.63, 34.54], [-2.29, 4.65, 31.09], [0.98, 5.69, 31.08], [-5.69, 3.49, 48.44], [-4.56, 11.42, 48.52], [-4.56, 11.42, 45.06], [-5.7, 3.5, 45.04], [-5.7, 3.5, 41.55], [-4.56, 11.42, 41.55], [-4.56, 11.42, 38.05], [-5.7, 3.5, 38.05], [-5.69, 3.53, 34.57], [-4.57, 11.42, 34.54], [-4.59, 11.39, 31.09], [-5.56, 3.57, 31.09], [-3.43, 8.02, 48.44], [-6.83, 6.89, 48.52], [-6.82, 6.89, 45.06], [-3.43, 8.03, 45.04], [-3.43, 8.03, 41.55], [-6.83, 6.89, 41.55], [-6.83, 6.89, 38.05], [-3.43, 8.03, 38.05], [-3.47, 8.03, 34.57], [-6.83, 6.89, 34.56], [-6.83, 6.87, 31.02], [-3.5, 8.14, 31.09]], "relaxed_positions_A": [[-4.53, 4.53, 7.48], [-2.27, 6.79, 7.89], [-2.27, 4.53, 10.0], [-4.53, 6.8, 10.0], [-4.53, 4.53, 9.95], [-2.27, 6.8, 12.1], [-4.53, 4.53, 12.63], [-2.27, 6.8, 15.04], [-4.53, 4.53, 15.57], [-4.53, 6.8, 17.68], [-2.27, 4.53, 17.68], [-2.27, 6.8, 17.68], [0.0, 9.06, 19.78], [-2.27, 6.8, 20.31], [-4.53, 4.53, 22.72], [-2.27, 6.8, 23.25], [-2.27, 4.53, 25.47], [-4.53, 6.76, 25.4], [-4.57, 4.52, 25.41], [-2.15, 6.75, 27.48], [0.01, 9.04, 27.64], [-4.53, 9.06, 7.48], [-2.27, 11.32, 7.89], [-2.27, 9.06, 10.0], [-4.53, 11.33, 10.0], [-4.53, 9.06, 9.95], [-2.27, 11.33, 12.1], [-4.53, 9.06, 12.63], [-2.27, 11.33, 15.04], [-4.53, 9.06, 15.57], [-4.53, 11.33, 17.68], [-2.27, 9.06, 17.68], [-2.27, 11.33, 17.68], [-4.53, 4.53, 19.78], [-2.27, 11.33, 20.31], [-4.53, 9.06, 22.72], [-2.27, 11.33, 23.25], [-2.28, 9.04, 25.28], [-4.52, 11.33, 25.47], [-4.51, 9.03, 25.4], [-2.29, 11.2, 27.48], [-4.77, 4.26, 27.99], [0.0, 0.0, 7.48], [-6.8, 6.79, 7.89], [-6.8, 4.53, 10.0], [-0.0, 2.27, 10.0], [4.53, 9.06, 9.95], [-6.8, 6.8, 12.1], [-9.06, 4.53, 12.63], [-6.8, 6.8, 15.04], [-9.06, 4.53, 15.57], [0.0, 2.27, 17.68], [-6.8, 4.53, 17.68], [-6.8, 6.8, 17.68], [-4.53, 9.06, 19.78], [-6.8, 6.8, 20.31], [-9.06, 4.53, 22.72], [-6.8, 6.8, 23.25], [-6.83, 4.53, 25.39], [-0.0, 2.31, 25.39], [-0.01, 0.04, 25.4], [-6.8, 6.8, 27.59], [-4.26, 8.85, 27.99], [0.0, 4.53, 7.48], [2.26, 6.79, 7.89], [2.26, 4.53, 10.0], [-0.0, 6.8, 10.0], [-0.0, 4.53, 9.95], [2.27, 6.8, 12.1], [0.0, 4.53, 12.63], [2.27, 6.8, 15.04], [0.0, 4.53, 15.57], [0.0, 6.8, 17.68], [-6.8, 9.06, 17.68], [2.27, 6.8, 17.68], [4.53, 9.06, 19.78], [2.27, 6.8, 20.31], [0.0, 4.53, 22.72], [2.27, 6.8, 23.25], [-6.75, 9.07, 25.39], [0.01, 6.78, 25.27], [0.04, 4.55, 25.42], [2.32, 6.92, 27.47], [-0.27, 0.25, 27.99], [0.0, 9.06, 7.48], [-2.27, 2.26, 7.89], [2.26, 9.06, 10.0], [-0.0, 11.33, 10.0], [-0.0, 9.06, 9.95], [-2.27, 2.27, 12.1], [0.0, 9.06, 12.63], [-2.27, 2.27, 15.04], [0.0, 9.06, 15.57], [-4.53, 2.27, 17.68], [2.27, 9.06, 17.68], [-2.27, 2.27, 17.68], [0.0, 4.53, 19.78], [-2.27, 2.27, 20.31], [0.0, 9.06, 22.72], [-2.27, 2.27, 23.25], [2.28, 9.07, 25.27], [-4.55, 2.28, 25.28], [0.0, 9.06, 25.31], [-2.4, 2.3, 27.46], [0.22, 4.8, 27.98], [-1.16, 1.22, 48.45], [-0.03, 9.15, 48.53], [-0.03, 9.16, 45.07], [-1.17, 1.23, 45.05], [-1.17, 1.23, 41.57], [-0.03, 9.15, 41.57], [-0.03, 9.15, 38.07], [-1.17, 1.23, 38.07], [-1.13, 1.23, 34.57], [-0.03, 9.16, 34.59], [-0.04, 9.19, 31.27], [-1.07, 1.09, 31.11], [1.1, 5.75, 48.45], [-2.3, 4.62, 48.53], [-2.29, 4.63, 45.07], [1.1, 5.76, 45.05], [1.1, 5.76, 41.57], [-2.3, 4.62, 41.57], [-2.3, 4.62, 38.07], [1.1, 5.76, 38.07], [1.1, 5.72, 34.57], [-2.3, 4.62, 34.56], [-2.29, 4.65, 31.06], [0.98, 5.67, 31.11], [-5.69, 3.49, 48.45], [-4.56, 11.42, 48.53], [-4.56, 11.42, 45.07], [-5.7, 3.49, 45.05], [-5.7, 3.49, 41.57], [-4.56, 11.42, 41.57], [-4.56, 11.42, 38.07], [-5.7, 3.49, 38.07], [-5.7, 3.53, 34.57], [-4.56, 11.42, 34.56], [-4.59, 11.39, 31.07], [-5.57, 3.57, 31.12], [-3.43, 8.02, 48.45], [-6.83, 6.89, 48.53], [-6.82, 6.89, 45.07], [-3.43, 8.02, 45.05], [-3.43, 8.02, 41.57], [-6.83, 6.89, 41.57], [-6.83, 6.89, 38.07], [-3.43, 8.02, 38.07], [-3.47, 8.02, 34.57], [-6.83, 6.89, 34.59], [-6.82, 6.87, 31.02], [-3.5, 8.13, 31.12]], "largest_force_eV_per_A": 0.033}, "run_times": ["structure search with the learned potential PET-MAD and D3 (153 atoms): 158 s on 16 vCPUs (AMD EPYC).", "r²SCAN+rVV10 potentials and edges of a bulk crystal in our DFT code, 2 runs (2 to 7 atoms): 5 to 9 s each on 16 vCPUs (AMD EPYC).", "HSE06 band edges of a bulk crystal in our DFT code, 2 runs (2 to 7 atoms): 9 s each on 16 vCPUs (AMD EPYC).", "r²SCAN+rVV10 relaxation of a slab in our DFT code, 3 runs (48 to 153 atoms): 31 to 353 s each on 16 vCPUs (AMD EPYC).", "r²SCAN+rVV10 single point of a slab in our DFT code, 3 runs (48 to 153 atoms): 25 to 177 s each on 16 vCPUs (AMD EPYC)."]}